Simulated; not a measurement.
{"series": "Local modes of H_i–O_i in 4H-SiC, by charge", "what_changes": "the charge", "about": "These values are gathered from the members' own records, and the series may have further members that aren't given here. A pair of members is compared in the methods that have both. The methods disagree on it if two put it in opposite orders, each by more than any stated margin, and it's otherwise too close to tell if one is within that margin. Signs are counted likewise. A percentage is null where the mean size is within the margin. Agreement between methods doesn't show that they're right.", "quantities": [{"quantity": "the harmonic wavenumber of the highest local vibrational mode of the defect's light atoms and their neighbours, in cm⁻¹", "methods_and_checks": ["Plane-wave PAW DFT in VASP, by finite displacements, in cells of 64 to 224 sites. Each method relaxes the defect itself, on one fixed lattice. A mode counts as local only outside the host's phonon bands, so a defect with none may still vibrate faster than one whose mode lies in a gap between them. Another method's value is for the mode that is highest in r²SCAN, though it may not be that method's own highest. It's r²SCAN's value times their ratio, which may be from a smaller cell or fewer k-points. A small v is a vacancy. For modes of H, r²SCAN passed a check against 43 measured lines, mostly stretches, in Si, Ge, III–V and II–VI compounds and oxides. Taking the anharmonic fundamental where one is given, it was 3.3% off on average and 12% at worst, and its changes between defects in one host were 15% off, with the right sign in all 61 that were over 3%. Ten of those stretches have only a harmonic value, which was 5% too high on average. With the same anharmonic shifts, HSE06 was about 4% off (mostly too high), PBEsol 6% (mostly too low) and RPBE 3%."], "members": [{"member": "-1", "note": "In r²SCAN it lies 124% above the host's phonon bands. The light atom with the largest share is H (98%), which is nearest to Si at 1.51 Å and Si at 1.82 Å. Its form may be metastable in r²SCAN.", "r²SCAN": 2139.0, "HSE06": 2139.0, "PBEsol": 2046.0, "RPBE": 2083.0}, {"member": "+1", "note": "In r²SCAN it lies 218% above the host's phonon bands. The light atom with the largest share is H (93%), which is nearest to C at 1.09 Å.", "r²SCAN": 3038.0, "HSE06": 3047.0, "PBEsol": 2881.0, "RPBE": 2939.0}], "agreement": {"margin": 10.0, "all methods": {"on_each_member's_sign": {"agree": 2, "disagree": 0}, "on_each_pair's_order": {"agree": 1, "disagree": 0}}, "HSE06 against r²SCAN": {"on_each_member's_sign": {"agree": 2, "disagree": 0}, "on_each_pair's_order": {"agree": 1, "disagree": 0}, "mean_difference": 4.5, "mean_absolute_difference_as_percent_of_the_mean_size": 0.2, "mean_absolute_difference_in_changes_between_members_as_percent_of_their_mean_size": 1.0}, "PBEsol against r²SCAN": {"on_each_member's_sign": {"agree": 2, "disagree": 0}, "on_each_pair's_order": {"agree": 1, "disagree": 0}, "mean_difference": -125.0, "mean_absolute_difference_as_percent_of_the_mean_size": 4.8, "mean_absolute_difference_in_changes_between_members_as_percent_of_their_mean_size": 7.1}, "RPBE against r²SCAN": {"on_each_member's_sign": {"agree": 2, "disagree": 0}, "on_each_pair's_order": {"agree": 1, "disagree": 0}, "mean_difference": -77.5, "mean_absolute_difference_as_percent_of_the_mean_size": 3.0, "mean_absolute_difference_in_changes_between_members_as_percent_of_their_mean_size": 4.8}}}]}